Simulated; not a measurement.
{"series": "Adsorption of the compounds MCp2 on β-Si₃N₄(0001) with 6.0 OH and 6.0 NH per nm²", "what_changes": "the central atom M", "about": "These values are gathered from the members' own records, and the series may have further members that aren't given here. A pair of members is compared in the methods that have both. The methods disagree on it if two put it in opposite orders, each by more than any stated margin, and it's otherwise too close to tell if one is within that margin. Signs are counted likewise. A percentage is null where the mean size is within the margin. Agreement between methods doesn't show that they're right.", "quantities": [{"quantity": "adsorption energy, in eV", "methods_and_checks": ["Plane-wave PAW DFT, with one adsorbate in a periodic slab's cell. A learned potential proposed the poses, r²SCAN+rVV10 relaxed the best, and the other functionals took its lowest structure, which they relaxed again on metals and left as it was elsewhere, so another form may be lower in them. Each value is for the lowest structure found in which the adsorbate stays whole, counted from the clean slab and the free adsorbate, and is negative for binding. A member that reacted in every start, or in effect in its lowest structure, is missing. Reactions weren't searched for and no barrier was calculated, so a member with no remark on a lower product may be only metastable too. Members can also differ in their cell, as each one's coverage shows, and unlike surfaces in their slab's thickness and in how fully they're ended."], "members": [{"member": "MgCp2", "note": "0.7 per nm²; Mg bonded to the surface's O at 2.17 Å; counted from a metastable form of the clean slab; its class is unchecked against measurements", "r²SCAN+rVV10": -0.62, "rev-vdW-DF2": -0.45, "RPBE-D3": -0.5, "HSE06-D3": -0.65, "ωB97M-V": -0.73}, {"member": "CoCp2", "note": "0.7 per nm²; no bond to the surface; counted from a metastable form of the clean slab; its class is unchecked against measurements", "r²SCAN+rVV10": -0.59, "rev-vdW-DF2": -0.5, "RPBE-D3": -0.49, "HSE06-D3": -0.59, "ωB97M-V": -0.61}, {"member": "RuCp2", "note": "0.7 per nm²; no bond to the surface; counted from a metastable form of the clean slab; its class is unchecked against measurements", "r²SCAN+rVV10": -0.64, "rev-vdW-DF2": -0.53, "RPBE-D3": -0.58, "HSE06-D3": -0.67, "ωB97M-V": -0.69}], "agreement": {"margin": 0.05, "all methods": {"on_each_member's_sign": {"agree": 3, "disagree": 0}, "on_each_pair's_order": {"agree": 0, "disagree": 0, "too_close_to_tell": 3}}, "rev-vdW-DF2 against r²SCAN+rVV10": {"on_each_member's_sign": {"agree": 3, "disagree": 0}, "on_each_pair's_order": {"agree": 0, "disagree": 0, "too_close_to_tell": 3}, "mean_difference": 0.123, "mean_absolute_difference_as_percent_of_the_mean_size": 20.0, "mean_absolute_difference_in_changes_between_members_as_percent_of_their_mean_size": null}, "RPBE-D3 against r²SCAN+rVV10": {"on_each_member's_sign": {"agree": 3, "disagree": 0}, "on_each_pair's_order": {"agree": 0, "disagree": 0, "too_close_to_tell": 3}, "mean_difference": 0.0933, "mean_absolute_difference_as_percent_of_the_mean_size": 15.1, "mean_absolute_difference_in_changes_between_members_as_percent_of_their_mean_size": null}, "HSE06-D3 against r²SCAN+rVV10": {"on_each_member's_sign": {"agree": 3, "disagree": 0}, "on_each_pair's_order": {"agree": 0, "disagree": 0, "too_close_to_tell": 3}, "mean_difference": -0.02, "mean_absolute_difference_as_percent_of_the_mean_size": 3.2, "mean_absolute_difference_in_changes_between_members_as_percent_of_their_mean_size": null}, "ωB97M-V against r²SCAN+rVV10": {"on_each_member's_sign": {"agree": 3, "disagree": 0}, "on_each_pair's_order": {"agree": 0, "disagree": 0, "too_close_to_tell": 3}, "mean_difference": -0.06, "mean_absolute_difference_as_percent_of_the_mean_size": 9.7, "mean_absolute_difference_in_changes_between_members_as_percent_of_their_mean_size": null}}}]}